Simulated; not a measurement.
{"title": "Diffusion of Re through W₂C, as an interstitial", "series": ["Guests in W₂C, between the sites", "Re in conducting carbides, between the sites"], "method": "Plane-wave PAW DFT in our DFT code, in a neutral periodic cell of the ideal crystal, of fixed size, at 0 K, with no zero-point energy or spin–orbit coupling. The learned potential PET-OMat-S 1.0 proposed starting structures, and gives none of the values. r²SCAN relaxed them with quicker settings: a 2×2×2 k-mesh, a smearing of 0.2 eV, coarser grids, larger cores for a host's late metals, and plane waves that fade out around 390 eV. r²SCAN's energies are single points at those structures, on a 6×6×6 mesh (interpolated from a coarser one) with that cutoff at 450 eV and a search for lower electronic and magnetic states, and are extrapolated from a smearing of 0.1 eV to none. PBEsol, RPBE and optB86b-vdW gave single points on the coarse mesh, with spin only where r²SCAN has moments and with those structures stretched to each one's own lattice, and take r²SCAN's correction for the mesh.", "search": "The potential found 30 forms and tried 91 paths between them. r²SCAN then made 28 relaxations, screened the saddles that could matter by single points, and made 16 climbing-image elastic bands, from bent starts. No saddle's vibrations were calculated. The search lets the guest push out a host atom that stays near, but adds no other defect to the ideal crystal. This is diffusion through the perfect lattice, while in a real film grain boundaries are often much faster.", "definitions": "The migration barrier is the highest saddle of the lowest path found on which the guest can travel without end, over the defect's lowest form. The highest saddle over the guest's own element is the solution energy plus the barrier. The guest comes from hexagonal close-packed Re. The host's formation energy takes its carbon from diamond. A relaxation volume is by how much the defect would swell the crystal at a fixed shape (which the bulk modulus also assumes), and directions are on the conventional cell's three axes.", "known_errors": "Interstitials' barriers in compounds haven't been checked against measurements. In tests, a final mesh 1.6 times as dense moved 9 barriers by 0.01 eV on average (0.4% of their size, and 0.03 eV at most), and 21 vacancies' formation energies by 0.03 eV on average (1.4% of their size, and 0.13 eV at most). Cells of twice the size moved 14 barriers by 0.09 eV on average (3.0% of their size, and 0.39 eV at most), and 12 vacancies' formation energies by 0.07 eV on average (2.3% of their size, and 0.29 eV at most). VASP in our DFT code's place moved 7 barriers by 0.01 eV on average (0.3% of their size, and 0.02 eV at most), and 4 vacancies' formation energies by 0.01 eV on average (0.3% of their size, and 0.02 eV at most). The search can miss a lower path or form. Of 53 routes that a test searched again, twice as hard and with other potentials, 4 ended with a saddle or a resting form over 0.1 eV lower, and 2 with one that much higher, by up to 23% of the barrier. ", "host": {"name": "W₂C", "structure": "ε-Fe₂N type, a hexagonal metal with half its octahedral holes filled", "space_group": "P-31m (162)", "r²SCAN lattice constants, Å": [5.226, 5.226, 4.745], "r²SCAN bulk modulus, GPa": 352, "supercell": "108 sites, at least 11.48 Å from their images", "formation energy, eV per atom": {"r²SCAN": -0.03, "PBEsol": -0.08, "RPBE": -0.05, "optB86b-vdW": -0.07}, "r²SCAN mean Bader charges, e": {"W": 0.89, "C": -1.78}, "r²SCAN chemical potentials, in eV from the pure elements'": {"W-rich": {"W": 0.0, "C": -0.08}, "C-rich": {"W": -0.04, "C": 0.0}}}, "values": {"migration barrier, eV": {"r²SCAN": 0.54, "PBEsol": 0.61, "RPBE": 0.5, "optB86b-vdW": 0.53}, "solution energy, eV": {"r²SCAN": 6.19, "PBEsol": 6.19, "RPBE": 6.13, "optB86b-vdW": 5.99}, "highest saddle over the guest's own element, eV": {"r²SCAN": 6.73, "PBEsol": 6.8, "RPBE": 6.62, "optB86b-vdW": 6.52}, "directions": "That barrier is for travel within the (0 0 1) plane or any equivalent.", "migration barrier in all three dimensions, eV": {"r²SCAN": 1.58, "PBEsol": 1.66, "RPBE": 1.54, "optB86b-vdW": 1.56}, "agreement": "r²SCAN, PBEsol, RPBE and optB86b-vdW put the migration barrier from 0.50 to 0.61 eV, a spread of 20% of r²SCAN's value."}, "rates": {"about": "Each is log₁₀ of a rate in s⁻¹, as ν exp(−E/kT) with that functional's energy. ν is 2.2 THz, the frequency in a sine-shaped well of the limiting hop's r²SCAN height, length and mass. That leaves out the entropy and the number of equivalent hops, which can add two or more decades, and an error of 0.1 eV is 0.75 decades at 400 °C.", "one interstitial's passages over the highest saddle": {"100 °C": {"r²SCAN": 5.0, "PBEsol": 4.1, "RPBE": 5.6, "optB86b-vdW": 5.1}, "400 °C": {"r²SCAN": 8.3, "PBEsol": 7.8, "RPBE": 8.6, "optB86b-vdW": 8.4}, "800 °C": {"r²SCAN": 9.8, "PBEsol": 9.5, "RPBE": 10.0, "optB86b-vdW": 9.8}}}, "the lowest form, in r²SCAN": {"form": "The guest lies off the sites, 1.63 Å from the nearest. Empty or shared site: W (1.6 Å from the guest). An atom of W (2.4 Å from the guest) lies off the sites, 2.22 Å from an atom of C.", "guest's nearest atoms' distances, Å": {"C": [2.14, 2.27, 2.38, 2.38], "W": [2.38, 2.45, 2.45, 2.67, 2.67, 2.73]}, "guest's Bader charge, e": 0.17, "guest's Bader volume, Å³": 13.6, "guest's moment, μB": 0.0, "relaxation volume, Å³": 16.1, "atoms around the guest (x y z from it, Å)": "C 0.25 0.44 -2.08; C 0.27 0.47 2.21; C -2.21 -0.89 0.01; C 0.33 -2.36 0.01; W -0.86 -1.48 -1.66; W -1.80 0.75 1.48; W 1.55 -1.19 1.48; W -0.67 2.25 -1.28; W 2.28 0.55 -1.28; W 1.22 2.11 1.23; W -1.40 -2.42 1.17; C 3.02 -0.99 0.00; C -2.36 2.12 0.00; W 2.06 -2.45 -1.16; W -3.15 0.56 -1.16"}, "the highest saddle, in r²SCAN": {"on a hop in which": "the guest moves 1.41 Å", "guest's nearest atoms' distances, Å": {"C": [2.2, 2.21, 2.72], "W": [2.38, 2.5, 2.5, 2.62, 2.75, 2.85]}, "guest's Bader charge, e": -0.12, "guest's Bader volume, Å³": 15.0, "guest's moment, μB": 0.0, "relaxation volume, Å³": 17.2, "atoms around the guest (x y z from it, Å)": "C -1.04 0.25 1.92; C 1.46 1.63 -0.28; W 1.18 0.98 1.82; W -0.33 -1.60 -1.89; W -0.15 1.75 -1.79; W -2.05 -1.46 0.73; C 1.50 -1.23 1.90; W -2.03 1.70 0.75; W 2.31 0.22 -1.66; W 0.60 -2.80 0.69; C -1.10 0.16 -2.93; C -1.14 -2.91 -0.47; W -2.77 0.14 -1.66; W -0.26 -1.37 3.03; W 0.53 3.36 0.60"}, "path": {"about": "Energies here are r²SCAN's with the quicker settings, over form A, which is the lowest with the final ones. These hops can be repeated without end, and each round advances the guest by 2.61 Å along [0 1 0] on average.", "forms": {"A": {"energy, eV": 0.0, "form": "The guest lies off the sites, 1.63 Å from the nearest. Empty or shared site: W (1.6 Å from the guest). An atom of W (2.4 Å from the guest) lies off the sites, 2.22 Å from an atom of C."}, "B": {"energy, eV": 0.15, "form": "The guest lies off the sites, 0.77 Å from the nearest. Empty or shared site: W (0.8 Å from the guest). An atom of W (2.4 Å from the guest) lies off the sites, 2.16 Å from an atom of C."}, "C": {"energy, eV": 0.36, "form": "The guest lies off the sites, 1.7 Å from the nearest. Empty or shared sites: W (1.7 Å from the guest), W (1.7 Å from the guest). An atom of W (2.4 Å from the guest) lies off the sites, 2.05 Å from an atom of C. An atom of W (2.4 Å from the guest) lies off the sites, 2.05 Å from an atom of C."}, "D": {"energy, eV": 0.43, "form": "The guest lies off the sites, 2.1 Å from the nearest."}}, "hops": [{"from": "B", "to": "C", "in which": "the guest moves 1.41 Å", "top, eV": 0.53}, {"from": "C", "to": "D", "in which": "the guest moves 0.64 Å", "top, eV": 0.46}, {"from": "D", "to": "C", "in which": "the guest moves 0.64 Å", "top, eV": 0.46}, {"from": "C", "to": "B", "in which": "the guest moves 1.41 Å", "top, eV": 0.53}]}, "run_times": ["r²SCAN relaxation of the perfect supercell, in our DFT code (108 atoms): 67 s on 16 vCPUs (AMD EPYC).", "r²SCAN single points at the full cutoff, on the fine mesh with a search for lower electronic states, and on the coarse mesh, in our DFT code (108 atoms): 324 s on 32 vCPUs (AMD EPYC).", "single points in PBEsol, RPBE, optB86b-vdW, in our DFT code (108 atoms): 104 s on 8 vCPUs (AMD EPYC).", "relaxations of a reference crystal or molecule in each functional, in our DFT code, 8 runs (1 to 9 atoms): 5 to 50 s each on 8 vCPUs (AMD EPYC).", "a search for forms and paths with the learned potential PET-OMat-S 1.0, which only proposes structures (109 atoms): 1,302 s on 8 vCPUs (AMD EPYC).", "a stretch of the search for the lowest path, which is many r²SCAN relaxations and elastic bands, in our DFT code (109 atoms): 500 s on one H100.", "r²SCAN single points at the full cutoff, on the fine mesh with a search for lower electronic states, and on the coarse mesh, in our DFT code, 7 runs (109 atoms): 31 to 39 s each on one H100.", "single points in PBEsol, RPBE, optB86b-vdW, in our DFT code (109 atoms): 58 s on one H100."]}